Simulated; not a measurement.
{"property": "nucleation of a metal on a surface: a small cluster, flat against heaped", "metal": "Re", "atoms": 4, "substrate": "bare β-Si₃N₄(0001)", "series": ["Re clusters on bare β-Si₃N₄(0001), by the number of atoms", "Clusters of 4 atoms on bare β-Si₃N₄(0001), by the metal", "Clusters of 4 Re atoms, by the substrate"], "slab": "The slab was cut from the bulk crystal, with five atomic planes. Its lowest layers are held at the bulk's places, and their cut bonds are capped with H. Its top was annealed with the learned potential PET-MAD-S 1.6, and r²SCAN+rVV10 then chose among several forms. Its cell has 123 atoms. This is the cleaved face, whose threefold Si and twofold N atoms have states in the gap. The crystal's own narrow channels run straight through the slab, to its held back. So a structure in which the slab's atoms have moved far can count some of that gain as binding.", "method": "Plane-wave PAW DFT, with a dipole correction, a 2×2 k-mesh and 0.03 eV of Gaussian smearing, from which the energies are extrapolated to none. r²SCAN+rVV10 (cutoff 510 eV) chose the structures. PBEsol (510 eV) and rev-vdW-DF2 (510 eV) relaxed those again wherever they give a value, with no wider search. All are on r²SCAN+rVV10's lattice. HSE06+D3(BJ) (510 eV) gives single points on r²SCAN+rVV10's structures. In the DFT code each final energy had a search for lower electronic states with collinear spins, which doesn't try every magnetic order. There is no spin–orbit, zero-point or thermal term, and no vibrations were calculated. The free atom is in each method's lowest state, which needn't be the real atom's.", "search": "The learned potentials PET-MAD-S v1.6.0 and PET-OMat-S v1.0.0 (with D3) and a third one relaxed 450 random, grown and altered starts, and any that split or came within 4.3 Å of its periodic image was dropped. r²SCAN+rVV10 at 450 eV on a 1×1 k-mesh shifted off Γ began to relax 22 of their low structures, and went on with 5, of which 3 had the full settings. A potential also chose some of the relaxations' steps, but every structure here ends on DFT's own forces (at most 0.06 eV/Å, or 0.08 in the other relaxed methods).", "definitions": "A cluster is heaped if an atom sits on top of others, or stands over 1.2 Å above one and clearly further from the slab, so an upright one counts. Any other is called flat, and can be tilted, puckered or even three-dimensional. Either may be a saddle. One under which a bond of the slab has parted counts apart, as reacted. Reactions, alloying and defects weren't searched for. But for their difference, the energies are of the lower of flat and heaped, and a positive binding is a gain.", "known_errors": "This method missed our own marks against measurements. In r²SCAN+rVV10, dimers' binding on metals had a median error of 47% (0.09 eV; always guessing the measured median gives 34%), too strong in 6 of 14, with the right sign in 10 of 11 changes over 0.1 eV. Lone atoms' binding, nearly all on metals, had a median error of 26% (0.53 eV; always guessing the measured median gives 15%), too strong in 21 of 26, with the right sign in 48 of 62 changes over 0.1 eV. Whether the flat cluster of six is the lower gave the observed wetting in 50 of 59 pairs, and wrongly said 'wets' in 9 and 'does not wet' in 0, while guessing that metals alone are wetted gets 50. No nitride, silica or passivated face was among these. A search of twice the effort from another seed, on 25 random pairs of this sort, ended over 0.1 eV lower for 8 of 129 structures and as much higher for 1 (by at most 1.2 eV, or 11% of that one's binding against free atoms). It found 6 forms that the first hadn't, and missed 3. With a denser mesh (and a metal one layer thicker) or a wider sheet, the binding per atom of 12 clusters of four against free atoms moved by at most 0.09 eV (2%). Heaped less flat moved by at most 0.11 eV (10% of its mean size), but for one case whose new search missed the lowest heap, by 2.0 eV.", "doubts": ["Some of these results are doubtful; see the notes after them."], "note": "Its flat form's atoms differ in height by 0.9 Å, so that form isn't a level layer.", "energies_eV": {"heaped less flat, for the whole cluster (positive if flat is lower)": {"r²SCAN+rVV10": -0.94, "PBEsol": -1.24, "rev-vdW-DF2": -1.23, "HSE06+D3(BJ)": -0.23}, "binding per atom, against lone adatoms": {"r²SCAN+rVV10": 0.58, "PBEsol": 0.77, "rev-vdW-DF2": 0.85, "HSE06+D3(BJ)": 0.16}, "binding of the last atom, against a lone adatom": {"r²SCAN+rVV10": -0.11, "PBEsol": 0.19, "rev-vdW-DF2": 0.38}, "energy per atom over the bulk metal": {"r²SCAN+rVV10": 1.62, "PBEsol": 1.68, "rev-vdW-DF2": 1.55}, "binding per atom, against free atoms": {"r²SCAN+rVV10": 6.34, "PBEsol": 7.11, "rev-vdW-DF2": 6.54, "HSE06+D3(BJ)": 5.85}}, "agreement_on_the_sign": {"heaped less flat, for the whole cluster (positive if flat is lower)": "all 4 methods agree", "binding per atom, against lone adatoms": "all 4 methods agree"}, "structures_in_r²SCAN+rVV10": {"surface_cell_ang": [[13.16, 0.0], [-6.58, 11.4]], "flat": {"shape": "planar", "raised_atoms": 0, "distances_between_neighbours_ang": [2.27, 2.33, 2.35, 2.38, 2.98], "each_atom's_nearest_in_the_slab_ang": ["N 1.96", "N 2.00", "N 1.99", "Si 2.37"], "heights_over_the_clean_slab's_highest_atom_but_H_ang": [1.5, 1.47, 1.12, 2.05], "largest_move_of_a_slab_atom_but_H_ang": 0.41, "bader_charge_e": 1.06, "atoms'_Hirshfeld_moments_muB": [1.3, 1.6, -1.0, -0.2], "moment_of_the_cell_muB": 2.0, "highest_filled_and_lowest_empty_level_on_the_mesh_from_the_vacuum_eV": [-4.84, -3.87], "binding_within_the_cluster_lifted_off_and_frozen_eV": 11.53, "binding_of_that_frozen_cluster_to_the_slab_eV": 12.88, "distance_to_its_periodic_image_ang": 9.9, "atoms_from_its_middle_ang": ["Re 0.33 1.45 -0.04", "Re -0.40 -1.44 -0.07", "Re 1.71 -0.46 -0.41", "Re -1.63 0.45 0.52"], "nearest_slab_atoms_ang": ["N 0.48 2.25 -1.82", "N 2.82 -1.27 -1.85", "N -1.33 -1.68 -1.82", "Si -2.02 -0.10 -1.76", "Si 1.76 -2.63 -1.70", "Si 2.18 1.81 -1.75", "N -3.80 -0.32 -1.57", "Si 3.37 -0.48 -3.25", "Si -0.54 2.17 -3.21", "Si -0.86 -2.55 -3.22", "N 2.65 1.10 -3.26"]}, "heaped": {"shape": "three-dimensional", "raised_atoms": 1, "distances_between_neighbours_ang": [2.36, 2.36, 2.36, 2.57, 2.57, 2.57], "each_atom's_nearest_in_the_slab_ang": ["N 1.97", "N 1.97", "N 1.97", "N 4.10"], "heights_over_the_clean_slab's_highest_atom_but_H_ang": [1.22, 1.22, 1.22, 3.06], "largest_move_of_a_slab_atom_but_H_ang": 0.4, "bader_charge_e": 1.13, "atoms'_Hirshfeld_moments_muB": [0.7, 0.7, 0.7, -0.2], "moment_of_the_cell_muB": 2.0, "highest_filled_and_lowest_empty_level_on_the_mesh_from_the_vacuum_eV": [-4.68, -3.85], "binding_within_the_cluster_lifted_off_and_frozen_eV": 10.59, "binding_of_that_frozen_cluster_to_the_slab_eV": 14.75, "distance_to_its_periodic_image_ang": 10.9, "atoms_from_its_middle_ang": ["Re 1.48 0.09 -0.46", "Re -0.66 -1.33 -0.46", "Re -0.82 1.24 -0.46", "Re 0.00 0.00 1.38"], "nearest_slab_atoms_ang": ["N -1.98 -1.44 -1.92", "N -0.25 2.43 -1.92", "N 2.23 -1.00 -1.92", "Si 1.46 2.10 -1.87", "Si 1.09 -2.32 -1.87", "Si -2.55 0.21 -1.87", "Si -1.51 -2.26 -3.38", "Si -1.20 2.44 -3.38", "Si 2.71 -0.18 -3.38", "N 0.23 -2.40 -3.40", "N -2.20 1.00 -3.40", "N 1.97 1.40 -3.40"]}}, "states_in_HSE06+D3(BJ)": {"flat": {"moment_of_the_cell_muB": 2.0, "highest_filled_and_lowest_empty_level_on_the_mesh_from_the_vacuum_eV": [-5.14, -3.51]}, "heaped": {"moment_of_the_cell_muB": 2.0, "highest_filled_and_lowest_empty_level_on_the_mesh_from_the_vacuum_eV": [-4.88, -3.53]}, "clean slab": {"band_edges_from_the_vacuum_on_a_3x3_mesh_through_Gamma_eV": [-6.75, -3.02]}, "D3's_part_of_heaped_less_flat_which_can_jump_with_coordination_eV": 0.61}, "lone_adatom": {"binding_against_the_free_atom_eV": {"r²SCAN+rVV10": 5.75, "PBEsol": 6.34, "rev-vdW-DF2": 5.68, "HSE06+D3(BJ)": 5.69}, "in_r²SCAN+rVV10": {"each_atom's_nearest_in_the_slab_ang": ["N 2.05, N 2.22, N 2.32"], "heights_over_the_clean_slab's_highest_atom_but_H_ang": [0.31], "largest_move_of_a_slab_atom_but_H_ang": 0.43, "bader_charge_e": 0.94, "atoms'_Hirshfeld_moments_muB": [2.7], "moment_of_the_cell_muB": 3.0, "highest_filled_and_lowest_empty_level_on_the_mesh_from_the_vacuum_eV": [-5.29, -3.85]}}, "free_atom's_unpaired_electrons": {"r²SCAN+rVV10": 5.0, "PBEsol": 5.0, "rev-vdW-DF2": 5.0, "HSE06+D3(BJ)": 5.0}, "bulk_metal_cohesive_energy_eV": {"r²SCAN+rVV10": 7.96, "PBEsol": 8.79, "rev-vdW-DF2": 8.08}, "clean_slab_in_r²SCAN+rVV10": {"band_edges_from_the_vacuum_on_a_3x3_mesh_through_Gamma_eV": [-6.19, -3.34]}, "other_runs": "Those of the lone adatom, the clean slab and the other references are in this pair's record of two atoms, and each smaller cluster's in its own.", "notes_on_the_results": {"doubts": ["The lone adatom is only metastable. A separate search found one that stretches or opens a bond of the surface, and is more strongly bound by 0.27 eV in PBEsol (4% of its binding), 0.65 eV in r²SCAN+rVV10 (10% of its binding) and 0.26 eV in rev-vdW-DF2 (4% of its binding).", "With 2 Re, a flat structure that was about 1.1 eV lower on the rough settings didn't keep that form as it was relaxed further. So the flat one that is left lies high, and the energies that would rest on it are left out.", "With 2 Re a reacted structure lies lower in r²SCAN+rVV10, so the intact ones that the energies use are only metastable.", "The program questioned the state or energy of the heaped cluster in PBEsol (reoriented_spins) and the heaped cluster in HSE06+D3(BJ) (dispersion_reference_change)."]}, "run_times": ["relaxations with a learned potential, and not DFT, 5 runs (127 atoms): 1 to 19 s each on one shared H100.", "search for a cluster's structures on the learned potential PET-MAD-S v1.6.0 (127 atoms): 624 s on 8 vCPUs (Intel Xeon).", "search for a cluster's structures on the learned potential PET-OMat-S v1.0.0 (127 atoms): 641 s on 8 vCPUs (AMD EPYC).", "r²SCAN+rVV10 points of a first look at a cluster, in the DFT code, 7 runs (127 atoms): 16 to 23 s each on one H100.", "r²SCAN+rVV10 points of a first look at a cluster (first steps chosen on PET-OMat-S v1.0.0, corrected to them), in the DFT code, 8 runs (127 atoms): 23 to 30 s each on one H100.", "r²SCAN+rVV10 points of a first look at a cluster (first steps chosen on PET-MAD-S v1.6.0, corrected to them), in the DFT code, 7 runs (127 atoms): 24 to 38 s each on one H100.", "r²SCAN+rVV10 points that relax a cluster (first steps chosen on PET-OMat-S v1.0.0, corrected to them), in the DFT code (127 atoms): 22 s on one H100.", "r²SCAN+rVV10 points that relax a cluster (first steps chosen on PET-MAD-S v1.6.0, corrected to them), in the DFT code (127 atoms): 33 s on one H100.", "r²SCAN+rVV10 points that relax a cluster, in the DFT code, 3 runs (127 atoms): 13 to 23 s each on one H100.", "r²SCAN+rVV10 points that relax a cluster, with the search for lower states (first steps chosen on PET-OMat-S v1.0.0, corrected to them), in the DFT code (127 atoms): 40 s on one H100.", "r²SCAN+rVV10 points that relax a cluster, with the search for lower states (first steps chosen on PET-MAD-S v1.6.0, corrected to them), in the DFT code (127 atoms): 59 s on one H100.", "r²SCAN+rVV10 points that relax a cluster, with the search for lower states, in the DFT code (127 atoms): 55 s on one H100.", "PBEsol points that relax a cluster, with the search for lower states (first steps chosen on PET-OMat-S v1.0.0, corrected to them), in the DFT code (127 atoms): 33 s on one H100.", "rev-vdW-DF2 points that relax a cluster, with the search for lower states (first steps chosen on PET-OMat-S v1.0.0, corrected to them), in the DFT code (127 atoms): 43 s on one H100.", "HSE06+D3(BJ) single point of a cluster on its slab, with the search for lower states, in the DFT code, 2 runs (127 atoms): 70 to 163 s each on one H100.", "r²SCAN+rVV10 single points of a cluster lifted off its slab, with the search for lower states, in the DFT code, 2 runs (4 atoms): 14 to 23 s each on one H100.", "PBEsol points that relax a cluster, with the search for lower states, in the DFT code (127 atoms): 36 s on one H100.", "rev-vdW-DF2 points that relax a cluster, with the search for lower states, in the DFT code (127 atoms): 36 s on one H100."]}